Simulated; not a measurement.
{"formula": "Bi(BF4)3", "space_group": "P6_3/m", "property": "band gap", "method": {"name": "HSE06, without phonons or spin–orbit coupling, but for the values that name the coupling", "program": "dft", "known_error": "In our tests on 56 compounds of Tl, Pb or Bi, HSE06 without spin–orbit coupling missed the measured gap by 0.5 eV on average, and was usually too wide."}, "notes": ["The change that spin–orbit coupling makes to the gap is from HSE06 made self-consistent with it.", "In our tests on 16 gaps under 4 eV, HSE06 with the coupling was 0.2 eV narrower than measured on average, and it can be 1 eV narrower in an ionic crystal."], "values": {"band_gap_eV": 7.96, "gap_type": "indirect", "valence_top_at": "H", "conduction_bottom_at": "K", "least_direct_gap_eV": 8.16, "least_direct_gap_at": "K", "band_gap_with_spin_orbit_eV": 6.33, "least_direct_gap_with_spin_orbit_eV": 6.49}, "structure": {"cell": {"a": 8.947, "c": 5.754}, "sites": [["Bi", "2c", "1/3", "2/3", 0.25], ["B", "6h", 0.3836, 0.0923, 0.25], ["F", "6h", 0.0245, 0.4738, 0.25], ["F", "6h", 0.2123, 0.0115, 0.25], ["F", "12i", 0.2018, 0.7456, 0.5515]], "relaxed_in": "r²SCAN", "starting_structure": "a guess, made by putting other elements into another crystal's structure, and relaxing or resizing it with learned potentials"}, "ground_state": {"method": "r²SCAN", "program": "dft", "energy_above_hull_meV_per_atom": 0, "band_gap_eV": 6.76, "band_gap_with_spin_orbit_eV": 5.14, "magnetic_order": "none"}, "run_times": {"this_property": ["HSE06 single point with band energies, 2 runs (32 atoms, bands at 2 k-points): 28 s (12 k-points) and 40 s (36 k-points) on 16 vCPUs (AMD EPYC).", "HSE06+SOC single point with band energies (32 atoms, 12 k-points, bands at 2 k-points): 1.8 min on 32 vCPUs (AMD EPYC).", "Together these used 74 vCPU-minutes."]}}